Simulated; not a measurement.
{"material": "amorphous Al₅₀Si₂₅Y₂₅ oxide", "family": "silicate, aluminate and oxynitride glasses", "design": {"Al": 50, "Mg": 0, "Sr": 0, "La": 0, "Y": 25, "Sc": 0, "Ta": 0, "Ti": 0, "nitrogen": 0}, "nominal_atomic_percent": {"Al": 19.05, "Si": 9.52, "Y": 9.52, "O": 61.91}, "method": "One small cell of this glass, which a learned potential quenched from the melt. r²SCAN in the DFT code relaxed the atoms without spin, in a cell whose volume the potential had set, and HSE06 was run on the result. A gap lies between a cell's highest filled and lowest empty levels at Γ, so tail and defect states count. The formation energy is from the elements' crystals and O₂ and N₂ molecules, with no correction. The quench is many orders of magnitude faster than any real melt's, and the glass has no hydrogen or pores, so a deposited film may be denser or lighter. This composition may crystallise or unmix when it is really melted.", "check_against_measurements": "None of these values has been checked against measurements.", "atoms_in_the_cell": {"Al": 16, "O": 50, "Si": 7, "Y": 8}, "shows_crystalline_order": false, "formation_energy_ev_per_atom": -3.275, "r2scan_gap_ev": 4.591, "hse06_gap_ev": 5.647, "relaxation": {"converged": true, "steps": 6, "energy_change_ev": -0.085, "largest_force_left_ev_per_angstrom": 0.024}, "structure_from_the_learned_potential": {"cubic_cell_side_angstrom": 10.117, "positions_angstrom": {"Al": [[6.236, 8.684, 1.093], [5.987, 6.153, 0.67], [5.589, 1.907, 6.478], [8.439, 1.063, 5.068], [9.56, 5.683, 4.41], [8.205, 9.53, 2.888], [3.168, 6.93, 1.496], [0.499, 8.098, 1.151], [2.774, 4.543, 0.566], [9.528, 9.068, 8.313], [7.805, 8.066, 5.809], [4.614, 7.002, 6.112], [3.217, 9.825, 0.741], [1.329, 0.197, 6.141], [7.735, 3.921, 5.891], [6.671, 6.684, 3.548]], "O": [[7.084, 7.395, 0.031], [2.417, 2.237, 4.106], [5.261, 6.415, 4.555], [1.957, 4.057, 6.088], [3.069, 0.598, 9.404], [4.376, 2.941, 5.48], [6.872, 8.278, 2.773], [2.862, 7.066, 5.775], [1.144, 3.924, 0.978], [3.336, 3.173, 9.834], [9.478, 4.458, 5.784], [5.912, 4.908, 9.599], [4.993, 0.385, 5.483], [7.374, 2.128, 6.025], [9.541, 4.549, 3.024], [0.336, 3.196, 8.021], [7.68, 9.883, 1.122], [8.827, 0.419, 8.888], [2.836, 7.601, 3.115], [2.541, 0.689, 2.015], [5.366, 2.616, 2.554], [6.977, 4.132, 4.354], [9.894, 9.118, 2.404], [3.516, 5.174, 2.026], [0.555, 6.432, 1.636], [4.006, 8.512, 7.373], [5.657, 0.56, 7.798], [0.655, 6.865, 4.536], [9.977, 7.964, 9.618], [2.75, 6.109, 9.915], [8.076, 6.686, 4.678], [5.459, 3.096, 7.822], [9.84, 1.484, 0.906], [0.027, 1.112, 5.36], [8.369, 1.296, 3.291], [7.281, 4.874, 7.339], [2.444, 1.471, 6.673], [4.839, 7.427, 1.091], [0.944, 9.273, 7.492], [6.461, 5.483, 2.239], [4.962, 10.016, 1.178], [2.221, 8.39, 0.705], [7.272, 2.137, 0.259], [4.757, 5.717, 7.299], [8.107, 9.464, 4.809], [6.083, 8.239, 6.258], [8.558, 7.965, 7.353], [8.785, 4.832, 0.562], [1.842, 9.337, 4.749], [0.558, 5.815, 7.705]], "Si": [[0.592, 4.363, 6.97], [5.131, 9.502, 6.813], [5.757, 4.688, 8.003], [8.418, 0.972, 0.24], [2.037, 7.692, 4.497], [10.098, 4.944, 1.507], [2.732, 2.688, 5.643]], "Y": [[1.421, 2.065, 9.496], [4.256, 0.993, 3.335], [2.178, 7.378, 8.195], [7.526, 3.347, 2.243], [5.045, 1.833, 9.694], [4.765, 4.421, 3.681], [0.712, 1.02, 3.068], [8.589, 6.221, 8.922]]}}, "structure_relaxed_by_dft": {"cubic_cell_side_angstrom": 10.117, "positions_angstrom": {"Al": [[6.239, 8.687, 1.09], [5.936, 6.155, 0.666], [5.596, 1.888, 6.491], [8.44, 1.063, 5.07], [9.552, 5.701, 4.414], [8.207, 9.53, 2.886], [3.14, 6.946, 1.497], [0.497, 8.102, 1.158], [2.783, 4.565, 0.571], [9.52, 9.063, 8.326], [7.821, 8.058, 5.813], [4.61, 6.992, 6.118], [3.229, 9.823, 0.734], [1.317, 0.197, 6.15], [7.737, 3.915, 5.895], [6.647, 6.692, 3.546]], "O": [[7.068, 7.375, 0.039], [2.436, 2.252, 4.074], [5.248, 6.409, 4.552], [1.973, 4.042, 6.056], [3.1, 0.638, 9.424], [4.391, 2.909, 5.462], [6.852, 8.296, 2.785], [2.861, 7.044, 5.764], [1.158, 3.937, 0.993], [3.329, 3.193, 9.836], [9.477, 4.459, 5.779], [5.895, 4.896, 9.603], [5.027, 0.367, 5.479], [7.376, 2.126, 6.034], [9.533, 4.575, 3.019], [0.346, 3.176, 7.984], [7.714, 9.853, 1.107], [8.822, 0.42, 8.884], [2.816, 7.613, 3.115], [2.56, 0.677, 2.021], [5.347, 2.638, 2.493], [6.979, 4.118, 4.356], [9.904, 9.12, 2.423], [3.53, 5.196, 2.023], [0.616, 6.439, 1.645], [4.0, 8.512, 7.371], [5.667, 0.544, 7.808], [0.633, 6.891, 4.552], [9.958, 7.939, 9.624], [2.76, 6.121, 9.902], [8.053, 6.687, 4.669], [5.433, 3.091, 7.822], [9.846, 1.466, 0.911], [0.033, 1.123, 5.339], [8.354, 1.298, 3.292], [7.265, 4.873, 7.337], [2.449, 1.461, 6.647], [4.819, 7.449, 1.09], [0.936, 9.29, 7.516], [6.44, 5.487, 2.237], [4.978, 10.032, 1.162], [2.209, 8.409, 0.678], [7.279, 2.125, 0.298], [4.741, 5.712, 7.313], [8.124, 9.462, 4.822], [6.092, 8.218, 6.261], [8.563, 7.948, 7.363], [8.816, 4.851, 0.56], [1.847, 9.339, 4.773], [0.595, 5.796, 7.695]], "Si": [[0.616, 4.351, 6.951], [5.146, 9.485, 6.813], [5.745, 4.677, 8.007], [8.422, 0.968, 0.238], [2.031, 7.703, 4.507], [10.116, 4.965, 1.514], [2.744, 2.666, 5.622]], "Y": [[1.423, 2.085, 9.511], [4.262, 0.998, 3.337], [2.16, 7.36, 8.192], [7.513, 3.355, 2.243], [5.032, 1.846, 9.734], [4.738, 4.42, 3.688], [0.716, 1.013, 3.06], [8.571, 6.221, 8.937]]}}, "run_times": ["a learned potential's quench at 7 K/ps in LAMMPS, 4 melts to a run, 4 runs (399 atoms): 3,220 to 3,282 s each on 4 vCPUs (AMD EPYC).", "a learned potential's quench of 6 small cells in LAMMPS (79 atoms): 256 s on 4 vCPUs (AMD EPYC).", "r²SCAN relaxation, 6 runs (76 to 81 atoms): 17 to 23 s each on 16 vCPUs (AMD EPYC).", "r²SCAN single point, 6 runs (76 to 81 atoms): 6 to 8 s each on 16 vCPUs (AMD EPYC).", "HSE06 single point, 6 runs (76 to 81 atoms): 11 to 29 s each on 16 vCPUs (AMD EPYC)."]}